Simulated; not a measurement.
{"formula": "Mn5Al", "space_group": "Cmmm", "property": "magnetic ground state among collinear orders", "method": {"name": "r²SCAN", "program": "dft", "known_error": "On metals of V to Ni other than oxides and halides in our tests, it told rightly whether a magnet has a net moment or is an antiferromagnet in 82 of 96, made strong magnets' net moments 14% too large on average, and gave moments to 13 of 22 that have no magnetic order. Its competing phases and elements may have used one too. Put on one zero, their energies agreed within 0.13 meV per atom in nine of ten, but about one magnetic run in fifty ended in another state."}, "notes": ["The moments are spins alone, and a site's is that within a sphere whose radius is about 0.4 of its atom's shortest bond.", "A label such as Mn1 counts that element's sites, in the structure's order.", "r²SCAN can give a metal moments that are too large, or that the real one lacks, and can choose the wrong order.", "r²SCAN's large moments on Mn made several metals' volumes over 5% too large in our tests."], "caution": "Some of these results are doubtful; see the notes after them.", "values": {"magnetic_order": "antiferromagnetic", "kind_of_order_is_decided_in_this_method": true, "net_moment_μB_per_formula_unit": 0.0, "site_moments_μB": {"Mn1": [3.82, -3.82], "Mn2": [3.71, -3.71], "Mn3": [3.68, -3.68], "Al": [0.09, -0.09]}, "list_of_orders": [{"order": "the ground state's order (spins opposed in all of the Mn3–Mn3 pairs at 2.60 Å, all of the Mn2–Mn3 pairs at 2.64 Å and all of the Mn1–Mn2 pairs at 2.68 Å)", "energy_meV_per_magnetic_atom": -195}, {"order": "spins opposed in none of the Mn3–Mn3 pairs at 2.60 Å, none of the Mn2–Mn3 pairs at 2.64 Å and all of the Mn1–Mn2 pairs at 2.68 Å", "energy_meV_per_magnetic_atom": -110}, {"order": "spins opposed in all of the Mn3–Mn3 pairs at 2.60 Å, all of the Mn2–Mn3 pairs at 2.64 Å and none of the Mn1–Mn2 pairs at 2.68 Å", "energy_meV_per_magnetic_atom": -97}, {"order": "parallel spins", "energy_meV_per_magnetic_atom": 0}]}, "structure": {"cell": {"a": 4.358, "b": 9.27, "c": 4.367}, "sites": [["Mn", "2a", 0, 0, 0], ["Mn", "4i", 0, 0.3326, 0], ["Mn", "4j", 0, 0.1732, 0.5], ["Al", "2c", 0.5, 0, 0.5]], "relaxed_in": "r²SCAN", "starting_structure": "a guess, made by putting other elements into a known structure and scaling its cell"}, "ground_state": {"method": "r²SCAN", "program": "dft", "energy_above_hull_meV_per_atom": 17}, "notes_on_the_results": {"notes": ["By their coarse meshes of k-points, the list's energies can be several meV off.", "The crystal's relaxation moved far from the starting structure.", "Spins are opposed in all of the Mn3–Mn3 pairs at 2.60 Å and in all of the Mn2–Mn3 pairs at 2.64 Å. The spins form alternating (101) layers, 1.5 Å apart.", "This is the lowest state found from 42 collinear starts. The list's distances and energies, per Mn, are from rougher runs with fewer k-points, on one structure close to the final one. With the two compared states relaxed and with the full k-points, this state lies 152 meV per Mn below parallel spins. The list leaves out further states, from −87 up."]}}